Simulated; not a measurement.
{"formula": "Sr2RhGe2", "space_group": "C2/m", "property": "Bader charges", "method": {"name": "r²SCAN, with Bader's analysis of the density", "program": "our DFT code", "known_error": "In our tests on over 100 crystals, our DFT code's and VASP's mean charges of an element differed by 0.01 e in the median, and by about 0.3 e at most, in perchlorates, where our DFT code's match a calculation with all the electrons."}, "notes": ["Sites are numbered by element in the order of the structure's list, and are given only where an element's atoms differ by 0.05 e or more.", "A Bader charge is not an oxidation state: in a salt it's usually smaller, and in an alloy it also counts how the atoms share the space.", "Our own script averages the atoms' charges, and gives any maximum of the density on a bond between two like atoms of a non-metal or metalloid to those atoms.", "Electrons between the atoms, as in an electride, count as an atom's unless the density has a maximum there."], "caution": "The crystal's structure or ground state is in some doubt; see the notes after the results.", "values": {"mean_charges_e": {"Sr": 1.31, "Rh": -0.89, "Ge": -0.87}, "charges_of_unlike_sites_e": {"Ge1": -0.43, "Ge2": -1.31}, "mean_basin_volumes_Å3": {"Sr": 20.6, "Rh": 24.4, "Ge": 29.3}}, "structure": {"cell": {"a": 11.887, "b": 4.443, "c": 10.858, "beta": 120.01}, "sites": [["Sr", "4i", 0.0043, 0, 0.1695], ["Sr", "4i", 0.1814, 0, 0.6043], ["Rh", "4i", 0.2796, 0, 0.1223], ["Ge", "4i", 0.3278, 0, 0.9292], ["Ge", "4i", 0.5012, 0, 0.6255]], "relaxed_in": "r²SCAN", "starting_structure": "a guess, made by putting other elements into a known structure and scaling its cell"}, "ground_state": {"method": "r²SCAN", "program": "our DFT code", "energy_above_hull_meV_per_atom": 71, "magnetic_order": "none"}, "notes_on_the_results": {"notes": ["The remaining notes are on the crystal's structure and ground state.", "The crystal's relaxation moved far from the starting structure."]}, "run_times": {"this_property": ["Our DFT code, r²SCAN single point with Bader charges (10 atoms, 432 k-points): 19 s on 16 vCPUs (AMD EPYC)."]}}